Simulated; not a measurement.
{"material": "Pm-3m ScAl₃(110) on I-42d CuAlSe₂(101)", "family": "metals on semiconductors and insulators", "design": {"substrate": "CuAlSe2", "film": "ScAl3", "fit": 1}, "method": "One abrupt interface between two stoichiometric slabs in vacuum, at 0 K, with the film strained to the substrate. Indices are on the axes of each space group's standard setting. Each crystal was relaxed beforehand in r²SCAN+rVV10 in VASP. The learned potential PET-MAD ranked its faces and endings, and with D3 chose the arrangement, and but for magnetic metals and some other magnets set the film's thinning and inner displacements and each slab's far face, which DFT holds as they are. r²SCAN+rVV10 in our DFT code (PAW, 480 eV, dipole correction) relaxed up to 6 Å on each side of the interface, and the same atoms of each slab alone, for up to three pairs of endings. The values are those of the pair with the highest work of separation less the cost of its two cuts, which is the potential's less what the bare slabs gain in DFT. Band edges are those of the unstrained bulk crystals in HSE06, plus any spin–orbit shift from r²SCAN in VASP, lined up by the atoms' potentials in each slab's middle, and followed to the interface along any field there.", "check_against_measurements": {"summary": "The barriers were compared with published measurements on 249 pairs, whatever face was measured and with a pair's two barriers related by its measured gap, and were 0.45 eV off for electrons and 0.53 for holes (root mean square), with the largest misses on wide gaps. Their differences between two substrates under one metal beat predicting none, though for electrons only narrowly without the gaps of over 5 eV, but those between two metals on one substrate didn't: they were 0.44 eV off against 0.38, though 70% of those measured at 0.2 eV or more had the right sign. The works were compared with those of 62 pairs, mostly from liquid drops on ceramics or glass and then raised by 28% (the median by which the solid metals' calculated surface energies exceed their liquids' measured surface tensions), and were 0.76 J/m² too high on average, most of all on nitrides, SiC and diamond, and their differences were worse than predicting none (1.04 against 0.54 J/m²). The dipole is unchecked. Where two metals' barriers were calculated to differ by 0.65 eV or more, the measured difference was typically a third of that, so a ranking of metals is the calculation's, and may not hold in real contacts. The 25 electron barriers that were calculated at 0.6 eV or less, with 1.5 eV or more for holes, were 0.5 eV too low on average. About a fifth of the library was added after this comparison: most of its magnets, ordered alloys and semimetals, every crystal of over 24 atoms, and those with Pr, Nd or a noble gas. Eleven electron barriers with those metals, seven of them Cr's, were then 0.77 eV off, or 0.43 without Cr on BN, which was 2.2 eV too low. Three more were stopped unfinished.", "properties": {"electron barrier": {"bar": "missed, with an error in a change of substrate of 0.63 eV, against a bar of 0.40 and 1.31 for predicting no change", "least_change_taken_as_resolved": "0.65 eV"}, "hole barrier": {"bar": "missed, with an error in a change of substrate of 0.80 eV, against a bar of 0.40 and 1.71 for predicting no change", "least_change_taken_as_resolved": "0.8 eV"}}, "failed": {"a barrier's change between two metals on one substrate": "an error of 0.44 eV, against a bar of 0.40 and 0.38 for predicting no change", "work of separation": "an error in a change of 1.04 J/m², against a bar of 0.45 and 0.54 for predicting no change"}}, "known_limit": "Against measurements of liquid metals on crystals with a gap, this method's works of separation did worse than predicting no change. They are those of ideal, clean faces, and can be many times the measured ones, above all on diamond, SiC and nitrides. Our DFT code often warns that a k-mesh, which is shifted off Γ, lacks the crystal's symmetry. For 107 bulk crystals with that warning, the HSE06 gaps were within 0.1 eV of VASP's. Its effect on the slabs is untested.", "warnings": ["Nothing tests how far the two crystals would react in time, or whether this interface could be grown. Other faces, endings or oxygen contents can give very different values."], "caution": "Some of these results are doubtful; see the notes after them.", "substrate": {"formula": "CuAlSe2", "space_group": "I-42d", "lattice_lengths_A": [5.575, 5.575, 11.013], "face": "(101)", "cells_in_the_ending": 1, "outer_planes_before_relaxing": "Cu, Se at 0.6 Å, Cu at 1.2 Å, Se at 1.9 Å", "on_the_relaxed_bare_face": "each element's outermost atom lies at a depth of 0.0 Å for Se, 0.7 Å for Cu and 2.1 Å for Al", "hse06_gap_eV": 2.31, "r2scan_rvv10_gap_without_spin_orbit_coupling_eV": 1.52, "spin_orbit_coupling_included": true, "bare_ionisation_energy_eV": 5.85, "bare_electron_affinity_eV": 3.54}, "film": {"formula": "ScAl3", "space_group": "Pm-3m", "lattice_lengths_A": [4.079, 4.079, 4.079], "face": "(110)", "cells_in_the_ending": 1, "outer_planes_before_relaxing": "ScAl, Al₂ at 1.4 Å, ScAl at 2.9 Å", "on_the_relaxed_bare_face": "each element's outermost atom lies at a depth of 0.0 Å for Sc and 0.0 Å for Al", "note": "The lattice lengths are the unstrained crystal's, and the bare levels the strained film's.", "bare_work_function_eV": 3.58}, "fit": "3 cells of ScAl₃(110) on 2 of CuAlSe₂(101), with [1-10] along [010], in 68.8 Å² and 128 atoms; the film is strained by +0.9% and −3.4% in the plane and +0.5% along its normal", "values": {"electron_barrier_eV": 1.09, "hole_barrier_eV": 1.22, "work_of_separation_J_per_m2": 1.6, "shortest_distance_across_A": 2.37, "interface_dipole_eV": -1.05}, "standard_errors": {}, "definitions": {"electron_barrier_eV": "The substrate's conduction edge less the Fermi level.", "hole_barrier_eV": "The Fermi level less the substrate's valence edge.", "work_of_separation_J_per_m2": "The energy to part the interface into two relaxed slabs, with the film still strained.", "shortest_distance_across_A": "The shortest distance between an atom of the substrate and one of the film.", "interface_dipole_eV": "How far joining raises the film's levels against the substrate's, from where a common vacuum level puts them."}, "search": ["the learned potential PET-MAD, with D3's dispersion, relaxed 32 placings of 4 pairs of endings, and has a work of separation of 1.76 J/m² for this one", "CuAlSe₂ ends, before relaxing and in one cell of its face, in Cu, Se at 0.6 Å, Cu at 1.2 Å, Se at 1.9 Å", "ScAl₃ ends, before relaxing and in one cell of its face, in ScAl, Al₂ at 1.4 Å, ScAl at 2.9 Å"], "other_endings": ["in the same DFT with ScAl₃ ending in Al₂, ScAl at 1.4 Å, Al₂ at 2.9 Å, which ranks 0.39 J/m² behind: electron barrier 1.12 eV, hole barrier 1.19 eV, dipole −0.58 eV and work of separation 1.21 J/m², with a bare work function of 4.08 eV for ScAl₃ and Al–Cu nearest across (its joined cell's furthest atom, of Cu, moved 2.16 Å; less sure, for a rearranged joined cell and the start of a reaction or of mixing)", "in the same DFT with CuAlSe₂ ending in Se, Al at 0.6 Å, Se at 1.2 Å, Al at 1.9 Å, which ranks 0.46 J/m² behind: electron barrier 0.98 eV, hole barrier 1.33 eV, dipole −1.16 eV and work of separation 1.13 J/m², with a bare ionisation energy of 6.06 eV for CuAlSe₂ and Al–Se nearest across (its joined cell's furthest atom, of Al, moved 1.88 Å; less sure, for a rearranged joined cell)"], "bonding": "shortest distance across 2.37 Å (Al–Cu, the film's atom first); contacts within 1.17 times their covalent radii and 0.7 Å of both atoms' shortest: Al–Cu 16.0 per nm² at 2.37–2.84 Å, Al–Se 1.5 per nm² at 2.56 Å, Sc–Se 5.8 per nm² at 2.70–3.13 Å, Sc–Cu 7.3 per nm² at 2.77–3.07 Å", "structure": {"cell_A": [[5.575, 0.0, 0.0], [0.0, 12.344, 0.0], [0.0, 0.0, 50.4]], "symbols": "Se Al Se Al Se Cu Se Cu Se Al Se Al Se Cu Se Cu Se Al Se Al Se Cu Se Cu Se Al Se Al Se Cu Se Cu Se Al Se Al Se Cu Se Cu Se Al Se Al Se Cu Se Cu Se Al Se Al Se Cu Se Cu Se Al Se Al Se Cu Se Cu Se Al Se Al Se Cu Se Cu Se Al Se Al Se Cu Se Cu Al Al Sc Al Al Al Sc Al Al Al Sc Al Al Al Sc Al Al Al Sc Al Al Al Sc Al Al Al Sc Al Al Al Sc Al Al Al Sc Al Al Al Sc Al Al Al Sc Al Al Al Sc Al", "substrate_atoms": 80, "positions_from_the_learned_potential_A": [[4.2, 5.33, 7.44], [2.34, 0.84, 8.69], [1.35, 2.93, 8.4], [2.8, 4.65, 9.19], [4.28, 0.42, 9.94], [0.18, 2.3, 10.38], [4.17, 4.07, 11.09], [5.53, 5.96, 11.67], [1.4, 1.68, 12.37], [2.79, 3.53, 12.96], [1.41, 5.39, 13.58], [5.58, 1.07, 14.21], [4.18, 2.93, 14.82], [5.58, 4.79, 15.45], [1.38, 0.47, 16.07], [2.79, 2.33, 16.69], [1.39, 4.2, 17.33], [2.79, 6.05, 17.94], [4.19, 1.73, 18.56], [5.58, 3.59, 19.18], [4.18, 5.44, 19.79], [2.79, 1.14, 20.42], [1.38, 2.99, 21.05], [2.79, 4.85, 21.67], [4.18, 0.54, 22.3], [5.58, 2.39, 22.91], [4.19, 4.25, 23.53], [5.58, 6.11, 24.15], [1.39, 1.79, 24.77], [2.79, 3.65, 25.4], [1.38, 5.51, 26.02], [5.57, 1.18, 26.63], [4.21, 3.07, 27.22], [5.56, 4.96, 27.88], [1.36, 0.52, 28.52], [2.75, 2.44, 28.99], [1.38, 4.26, 29.67], [0.42, 12.04, 30.64], [4.05, 1.71, 30.83], [1.8, 1.46, 31.85], [1.41, 11.5, 7.44], [5.13, 7.01, 8.69], [4.14, 9.1, 8.4], [0.01, 10.82, 9.19], [1.49, 6.59, 9.94], [2.96, 8.47, 10.38], [1.38, 10.24, 11.09], [2.75, 12.13, 11.67], [4.19, 7.85, 12.37], [5.58, 9.7, 12.96], [4.19, 11.56, 13.58], [2.79, 7.25, 14.21], [1.39, 9.1, 14.82], [2.79, 10.96, 15.45], [4.17, 6.65, 16.07], [5.58, 8.5, 16.69], [4.18, 10.37, 17.33], [5.58, 12.22, 17.94], [1.41, 7.91, 18.56], [2.79, 9.76, 19.18], [1.39, 11.62, 19.79], [5.58, 7.31, 20.42], [4.17, 9.16, 21.05], [5.58, 11.02, 21.67], [1.39, 6.71, 22.3], [2.79, 8.57, 22.91], [1.41, 10.42, 23.53], [2.79, 12.28, 24.15], [4.18, 7.96, 24.77], [5.58, 9.83, 25.4], [4.17, 11.68, 26.02], [2.87, 7.31, 26.7], [1.44, 9.22, 27.22], [2.82, 11.07, 27.9], [4.17, 6.73, 28.63], [5.57, 8.59, 29.0], [4.23, 10.46, 29.81], [1.47, 5.52, 31.77], [1.59, 7.86, 30.69], [1.04, 9.82, 32.04], [4.86, 9.73, 42.96], [2.15, 9.73, 42.96], [0.72, 7.67, 41.49], [3.5, 7.67, 41.76], [2.12, 9.73, 40.12], [4.89, 9.73, 40.12], [3.5, 7.67, 38.66], [0.72, 7.67, 38.65], [4.89, 9.72, 37.18], [2.13, 9.72, 37.18], [0.74, 7.67, 35.79], [3.52, 7.67, 35.7], [2.14, 9.79, 34.28], [4.9, 9.75, 34.2], [3.37, 7.7, 32.77], [0.55, 7.57, 33.0], [4.86, 1.5, 42.96], [2.15, 1.5, 42.96], [0.72, 11.78, 41.49], [3.5, 11.79, 41.76], [2.12, 1.5, 40.12], [4.89, 1.5, 40.12], [3.5, 11.78, 38.66], [0.72, 11.78, 38.65], [4.89, 1.5, 37.19], [2.13, 1.5, 37.19], [0.72, 11.78, 35.84], [3.51, 11.77, 35.7], [2.15, 1.49, 34.33], [4.86, 1.48, 34.35], [3.55, 11.74, 32.48], [0.75, 11.94, 33.02], [4.86, 5.62, 42.96], [2.15, 5.61, 42.96], [0.72, 3.55, 41.49], [3.5, 3.56, 41.76], [2.12, 5.61, 40.12], [4.89, 5.61, 40.12], [3.5, 3.55, 38.66], [0.72, 3.56, 38.65], [4.89, 5.63, 37.19], [2.13, 5.62, 37.19], [0.71, 3.57, 35.84], [3.5, 3.57, 35.73], [2.09, 5.58, 34.23], [4.86, 5.58, 34.23], [3.5, 3.53, 32.74], [0.74, 3.48, 32.99]], "relaxed_positions_A": [[4.2, 5.33, 7.44], [2.34, 0.84, 8.69], [1.35, 2.93, 8.4], [2.8, 4.65, 9.19], [4.28, 0.42, 9.94], [0.18, 2.3, 10.38], [4.17, 4.07, 11.09], [5.53, 5.96, 11.67], [1.4, 1.68, 12.37], [2.79, 3.53, 12.96], [1.41, 5.39, 13.58], [5.58, 1.07, 14.21], [4.18, 2.93, 14.82], [5.58, 4.79, 15.45], [1.38, 0.47, 16.07], [2.79, 2.33, 16.69], [1.39, 4.2, 17.33], [2.79, 6.05, 17.94], [4.19, 1.73, 18.56], [5.58, 3.59, 19.18], [4.18, 5.44, 19.79], [2.79, 1.14, 20.42], [1.38, 2.99, 21.05], [2.79, 4.85, 21.67], [4.18, 0.54, 22.3], [5.58, 2.39, 22.91], [4.19, 4.25, 23.53], [5.58, 6.11, 24.15], [1.39, 1.79, 24.77], [2.79, 3.65, 25.4], [1.38, 5.51, 26.02], [5.58, 1.18, 26.64], [4.2, 3.06, 27.21], [5.56, 4.95, 27.87], [1.35, 0.51, 28.52], [2.75, 2.42, 29.0], [1.4, 4.26, 29.65], [0.34, 12.09, 30.65], [4.08, 1.72, 30.83], [1.81, 1.46, 31.84], [1.41, 11.5, 7.44], [5.13, 7.01, 8.69], [4.14, 9.1, 8.4], [0.01, 10.82, 9.19], [1.49, 6.59, 9.94], [2.96, 8.47, 10.38], [1.38, 10.24, 11.09], [2.75, 12.13, 11.67], [4.19, 7.85, 12.37], [5.58, 9.7, 12.96], [4.19, 11.56, 13.58], [2.79, 7.25, 14.21], [1.39, 9.1, 14.82], [2.79, 10.96, 15.45], [4.17, 6.65, 16.07], [5.58, 8.5, 16.69], [4.18, 10.37, 17.33], [5.58, 12.22, 17.94], [1.41, 7.91, 18.56], [2.79, 9.76, 19.18], [1.39, 11.62, 19.79], [5.58, 7.31, 20.42], [4.17, 9.16, 21.05], [5.58, 11.02, 21.67], [1.39, 6.71, 22.3], [2.79, 8.57, 22.91], [1.41, 10.42, 23.53], [2.79, 12.28, 24.15], [4.18, 7.96, 24.77], [5.58, 9.83, 25.4], [4.17, 11.68, 26.02], [2.85, 7.32, 26.7], [1.44, 9.23, 27.23], [2.82, 11.07, 27.91], [4.17, 6.72, 28.62], [5.58, 8.58, 29.02], [4.22, 10.44, 29.82], [1.5, 5.51, 31.76], [1.62, 7.85, 30.69], [1.17, 9.85, 32.03], [4.85, 9.73, 43.0], [2.15, 9.73, 43.01], [0.71, 7.67, 41.54], [3.5, 7.67, 41.8], [2.12, 9.73, 40.16], [4.88, 9.73, 40.16], [3.5, 7.67, 38.7], [0.72, 7.67, 38.69], [4.88, 9.73, 37.2], [2.13, 9.73, 37.22], [0.74, 7.66, 35.81], [3.52, 7.67, 35.72], [2.15, 9.79, 34.32], [4.93, 9.76, 34.21], [3.38, 7.72, 32.78], [0.57, 7.59, 33.0], [4.85, 1.5, 43.0], [2.15, 1.5, 43.01], [0.71, 11.79, 41.54], [3.5, 11.79, 41.8], [2.12, 1.5, 40.16], [4.88, 1.5, 40.16], [3.5, 11.79, 38.7], [0.72, 11.79, 38.69], [4.88, 1.5, 37.23], [2.13, 1.5, 37.23], [0.72, 11.79, 35.86], [3.51, 11.78, 35.75], [2.14, 1.5, 34.36], [4.88, 1.5, 34.39], [3.56, 11.78, 32.56], [0.75, 11.94, 33.05], [4.85, 5.62, 43.0], [2.15, 5.62, 43.01], [0.71, 3.56, 41.54], [3.5, 3.56, 41.8], [2.12, 5.62, 40.16], [4.88, 5.62, 40.16], [3.5, 3.56, 38.7], [0.72, 3.56, 38.69], [4.88, 5.63, 37.22], [2.12, 5.62, 37.23], [0.71, 3.58, 35.86], [3.5, 3.58, 35.76], [2.09, 5.59, 34.26], [4.88, 5.58, 34.25], [3.52, 3.5, 32.77], [0.74, 3.47, 33.01]], "largest_force_eV_per_A": 0.037}, "notes_on_the_results": {"warnings": ["The joined cell has rearranged, moving an atom of Cu in CuAlSe₂ by 2.9 Å, and another search could end elsewhere.", "The crystals have begun to react or mix, and the values include that. These atoms have lost at least half of their shortest bonds to their own crystal, and are bonded to the other: 2 Cu of CuAlSe₂ (from Se to Al)."]}, "run_times": ["structure search with the learned potential PET-MAD and D3 (128 atoms): 275 s on 16 vCPUs (AMD EPYC).", "r²SCAN+rVV10 potentials and edges of a bulk crystal in our DFT code (8 atoms): 7 s on 16 vCPUs (AMD EPYC).", "HSE06 band edges of a bulk crystal in our DFT code (8 atoms): 10 s on 16 vCPUs (AMD EPYC).", "r²SCAN+rVV10 relaxation of a slab in our DFT code, 7 runs (48 to 128 atoms): 55 to 980 s each on 16 vCPUs (AMD EPYC, Intel Xeon).", "r²SCAN+rVV10 single point of a slab in our DFT code, 7 runs (48 to 128 atoms): 24 to 1,175 s each on 16 vCPUs (AMD EPYC, Intel Xeon)."]}